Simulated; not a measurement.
{"formula": "SrPd(SeO3)2", "space_group": "C2/c", "property": "orbital make-up of the electronic states", "method": {"name": "r²SCAN, with Löwdin's projections of the states", "program": "our DFT code", "known_error": "In our tests on 61 crystals, our DFT code and VASP agreed within 0.05 eV on a centre and 1 point on a share nine times in ten, but another choice of orbitals often changes a share by 10 to 60% of itself, and typically moves a centre by 0.1 eV, or by 0.3 for an early metal's d and 0.7 for a metal's p."}, "notes": ["Our DFT code projects the states on free atoms' orbitals, made orthogonal by Löwdin's method, and our own script averages over energy, so counts and shares are approximate.", "A shell's centre is the mean energy of the middle 80% of its filled states, over all its element's atoms, and its marks are the means around their 10% and 90% points. Its count includes its share of the bonds, so a formally empty shell has one too.", "What a shell has below the lowest energy that is counted, as in the 2s bands of N, O and F, is left out, so its count can be short.", "Energies are from the valence-band top, and states are counted down to −12 eV. A shell may have gaps between its marks, so its centre is a mean and needn't be a level. Weight in a distant band can pull a mark far out, and the centre too.", "The shares of the highest filled and the lowest empty state are means over any states that are degenerate with them. Those within 0.3 eV can differ, since a flatter band nearby can outweigh that state.", "The rest of the states lies in shells that aren't named, such as most elements' outer s, or in no orbital, as between the atoms. Most metals' empty p shells aren't projected on, so their neighbours' counts and shares take in part of that weight.", "The empty d shell of Sr is projected on for the shares, and not for the counts.", "The d shell of Sr is wide enough to take in part of the neighbours' states, so its weight in the filled states can be too high.", "These states are calculated without spin–orbit coupling, which would split Se 4p.", "The remaining notes are on the crystal's structure and ground state.", "In our tests on compounds of Rh, Ir, Pd, Pt or Au with oxygen or a halogen, the gap in r²SCAN was typically 30 to 50% narrower than HSE06's, which may itself be too wide."], "values": {"filled_shells": {"Pd 4d": {"electrons_per_atom": 8.6, "centre_eV": -1.9, "lower_mark_eV": -5.5, "upper_mark_eV": -0.5}, "Se 4p": {"electrons_per_atom": 2.1, "centre_eV": -5.75, "lower_mark_eV": -7.4, "upper_mark_eV": -2.1}, "O 2p": {"electrons_per_atom": 4.9, "centre_eV": -3.72, "lower_mark_eV": -6.9, "upper_mark_eV": -1.4}}, "shares_within_0.3_eV_of_the_valence_band_top_percent": {"Pd 4d": 55, "O 2p": 31, "Se 4p": 4, "Sr 4d": 1, "the rest": 9}, "shares_within_0.3_eV_of_the_conduction_band_bottom_percent": {"Pd 4d": 52, "O 2p": 35, "Se 4p": 3, "Sr 4d": 1, "the rest": 9}, "shares_of_the_highest_filled_state_percent": {"Pd 4d": 53, "O 2p": 35, "Se 4p": 4, "the rest": 8}, "shares_of_the_lowest_empty_state_percent": {"Pd 4d": 52, "O 2p": 33, "Se 4p": 3, "Sr 4d": 1, "the rest": 10}}, "structure": {"cell": {"a": 8.161, "b": 5.187, "c": 15.038, "beta": 91.53}, "sites": [["Sr", "4e", 0, 0.0587, 0.25], ["Pd", "4a", 0, 0, 0], ["Se", "8f", 0.1423, 0.4924, 0.0946], ["O", "8f", 0.0484, 0.2122, 0.6099], ["O", "8f", 0.0325, 0.2977, 0.4147], ["O", "8f", 0.2005, 0.4278, 0.1993]], "relaxed_in": "r²SCAN", "starting_structure": "a guess, made by putting other elements into another crystal's structure, and relaxing or resizing it with learned potentials"}, "ground_state": {"method": "r²SCAN", "program": "our DFT code", "energy_above_hull_meV_per_atom": 0, "magnetic_order": "none"}, "run_times": {"this_property": ["Our DFT code, r²SCAN single point with density of states, 2 runs (20 atoms, 108 k-points, 676-point k-mesh for the density of states): 40 to 43 s each on 16 vCPUs (AMD EPYC).", "Of these, the runs added for the analysis of the shells (methods run: r²SCAN) used 11 vCPU-minutes.", "Of these, the runs added for the analysis of the band edges (methods run: r²SCAN) used 11 vCPU-minutes.", "A calculation may also rest on runs that weren't added for it."]}}